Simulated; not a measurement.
{"material": "P31c Si₃N₄(10-10) on P-3m1 SrMg₂Bi₂(10-11)", "family": "junctions of semiconductors and insulators", "design": {"substrate": "SrMg2Bi2", "film": "Si3N4 P31c", "fit": 1}, "method": "One abrupt interface between two stoichiometric slabs in vacuum, at 0 K, with the film strained to the substrate. Indices are on the axes of each space group's standard setting. Each crystal was relaxed beforehand in r²SCAN+rVV10 in VASP. The learned potential PET-MAD ranked its faces and endings, and with D3 chose the arrangement, and but for magnetic metals and some other magnets set the film's thinning and inner displacements and each slab's far face, which DFT holds as they are. r²SCAN+rVV10 in our DFT code (PAW, 480 eV, dipole correction) relaxed up to 6 Å on each side of the interface, and the same atoms of each slab alone, for up to three pairs of endings. The values are those of the pair with the highest work of separation less the cost of its two cuts, which is the potential's less what the bare slabs gain in DFT. Band edges are those of the unstrained bulk crystals in HSE06, plus any spin–orbit shift, lined up by the atoms' potentials in each slab's middle, and followed to the interface along any field there. The spin–orbit shifts of SrMg₂Bi₂ are HSE06's own, on that build. They're how far the whole zone's edges move, against the mean potential, when the coupling is turned on.", "check_against_measurements": {"summary": "The valence offsets were compared with published measurements on 103 pairs, whatever face was measured, and the conduction offsets on 40, many of them derived from measured gaps. They were 0.91 and 0.93 eV off (root mean square). Half of the valence offsets were within 0.38 eV, but 19 missed by over 1 eV, and the worst by 3.9 eV. Sorted afterwards, those with a face that is said to be made neutral by a partly filled plane, or with a warning of a field, did no better than predicting no change, and those with a gap of over 6 eV were about 1.2 eV off. The work and the dipole are unchecked. About a fifth of the library was added after this comparison: most of its magnets, ordered alloys and semimetals, every crystal of over 24 atoms, and those with Pr, Nd or a noble gas.", "properties": {"valence offset": {"bar": "missed, with a mean error in a change of 0.92 eV, against a bar of 0.35 and 1.76 for predicting no change", "least_change_taken_as_resolved": "0.95 eV"}, "conduction offset": {"bar": "missed, with a mean error in a change of 0.70 eV, against a bar of 0.35 and 1.42 for predicting no change", "least_change_taken_as_resolved": "0.95 eV"}}}, "warnings": ["Only those faces of Si₃N₄ that have small cells were tried, so it may have one of lower energy.", "Nothing tests how far the two crystals would react in time, or whether this interface could be grown. Other faces, endings or oxygen contents can give very different values."], "caution": "Some of these results are doubtful; see the notes after them.", "substrate": {"formula": "SrMg2Bi2", "space_group": "P-3m1", "lattice_lengths_A": [4.796, 4.796, 7.939], "face": "(10-11)", "cells_in_the_ending": 1, "outer_planes_before_relaxing": "Mg, SrBi at 0.9 Å, Bi at 1.4 Å, Mg at 2.1 Å", "on_the_relaxed_bare_face": "each element's outermost atom lies at a depth of 0.0 Å for Mg, 0.3 Å for Bi and 0.8 Å for Sr", "hse06_gap_eV": 0.48, "r2scan_rvv10_gap_without_spin_orbit_coupling_eV": 1.14, "spin_orbit_coupling_included": true, "bare_ionisation_energy_eV": 3.32, "bare_electron_affinity_eV": 2.84}, "film": {"formula": "Si3N4", "space_group": "P31c", "lattice_lengths_A": [7.744, 7.744, 5.614], "face": "(10-10)", "cells_in_the_ending": 1, "outer_planes_before_relaxing": "Si, SiN at 0.7 Å, N₄ at 1.2 Å, Si at 1.7 Å (the cut goes through a plane of Si₂, and leaves it partly filled, with Si)", "on_the_relaxed_bare_face": "each element's outermost atom lies at a depth of 0.0 Å for Si and 0.1 Å for N", "note": "The lattice lengths are the unstrained crystal's, and the bare levels the strained film's.", "hse06_gap_eV": 6.14, "r2scan_rvv10_gap_without_spin_orbit_coupling_eV": 5.31, "spin_orbit_coupling_included": false, "bare_ionisation_energy_eV": 6.67, "bare_electron_affinity_eV": 0.53}, "fit": "2 cells of Si₃N₄(10-10) on 2 of SrMg₂Bi₂(10-11), with [1-21-3] along [2-1-1-3], in 85.9 Å² and 228 atoms; the film is strained by +2.8% and −3.9% in the plane and +0.6% along its normal", "values": {"valence_offset_eV": -2.92, "conduction_offset_eV": 2.74, "work_of_separation_J_per_m2": 1.81, "shortest_distance_across_A": 2.05, "interface_dipole_eV": 0.43, "alignment": "straddling (type I), with the lower conduction edge in SrMg₂Bi₂ and the higher valence edge in SrMg₂Bi₂"}, "standard_errors": {}, "definitions": {"valence_offset_eV": "The film's valence edge less the substrate's.", "conduction_offset_eV": "The film's conduction edge less the substrate's.", "work_of_separation_J_per_m2": "The energy to part the interface into two relaxed slabs, with the film still strained.", "shortest_distance_across_A": "The shortest distance between an atom of the substrate and one of the film.", "interface_dipole_eV": "How far joining raises the film's levels against the substrate's, from where a common vacuum level puts them."}, "search": ["the learned potential PET-MAD, with D3's dispersion, relaxed 32 placings of 2 pairs of endings, and has a work of separation of 1.89 J/m² for this one", "SrMg₂Bi₂ ends, before relaxing and in one cell of its face, in Mg, SrBi at 0.9 Å, Bi at 1.4 Å, Mg at 2.1 Å", "Si₃N₄ ends, before relaxing and in one cell of its face, in Si, SiN at 0.7 Å, N₄ at 1.2 Å, Si at 1.7 Å (the cut goes through a plane of Si₂, and leaves it partly filled, with Si)"], "other_endings": ["in the same DFT with Si₃N₄ ending in N₂, Si₂N at 0.5 Å, Si at 1.1 Å, Si at 1.7 Å (the cut goes through a plane of N₄, and leaves it partly filled, with N₂), which ranks 0.83 J/m² behind: valence offset −2.83 eV, conduction offset +2.83 eV, dipole +2.22 eV and work of separation 1.13 J/m², with a bare ionisation energy of 8.37 eV for Si₃N₄ and N–Mg nearest across (its joined cell's furthest atom, of Mg, moved 1.71 Å; less sure, for a rearranged joined cell and a rearranged bare slab)"], "bonding": "shortest distance across 2.05 Å (N–Mg, the film's atom first); contacts within 1.17 times their covalent radii and 0.7 Å of both atoms' shortest: N–Mg 3.5 per nm² at 2.05–2.24 Å, N–Sr 3.5 per nm² at 2.38–3.05 Å, Si–Bi 3.5 per nm² at 2.56–2.69 Å, Si–Sr 1.2 per nm² at 3.32 Å", "structure": {"cell_A": [[2.398, 8.96, 0.0], [-9.592, 0.0, 0.0], [0.0, 0.0, 53.76]], "symbols": "Mg Bi Sr Bi Mg Mg Bi Sr Bi Mg Mg Bi Sr Bi Mg Mg Bi Sr Bi Mg Mg Bi Sr Bi Mg Mg Bi Sr Bi Mg Mg Bi Sr Bi Mg Mg Bi Sr Bi Mg Mg Bi Sr Bi Mg Mg Bi Sr Bi Mg Mg Bi Sr Bi Mg Mg Bi Sr Bi Mg Si Si N N N N N Si Si Si Si N N N N N N Si Si Si Si N N N N N Si Si Si Si N N N N N Si Si Si Si N N N N N N Si Si Si Si N N N N N Si Si Si Si N N N N N Si Si Si Si N N N N N N Si Si Si Si N N N N N Si Si Si Si N N N N N Si Si Si Si N N N N N N Si Si Si Si N N N N N Si Si Si Si N N N N N Si Si Si Si N N N N N N Si Si Si Si N N N N N Si Si Si Si N N N N N Si Si Si Si N N N N N N Si Si Si Si N N N N N Si Si", "substrate_atoms": 60, "positions_from_the_learned_potential_A": [[-2.4, 4.41, 6.56], [-4.8, 5.91, 6.85], [-2.4, 8.33, 7.28], [-2.4, 1.74, 7.44], [-4.8, 3.17, 8.33], [-4.79, 6.27, 9.78], [-2.4, 7.78, 10.62], [-2.4, 1.26, 10.92], [-4.8, 3.68, 11.21], [-2.4, 5.18, 11.99], [-2.4, 8.22, 13.52], [-2.4, 0.76, 14.31], [-4.8, 3.18, 14.6], [-2.4, 5.61, 14.89], [-4.8, 7.1, 15.67], [-2.4, 1.19, 17.2], [-4.8, 2.68, 17.99], [-2.4, 5.11, 18.28], [-4.8, 7.54, 18.57], [-4.8, 0.07, 19.35], [-4.8, 3.12, 20.88], [-2.4, 4.61, 21.67], [-4.8, 6.97, 22.17], [-4.81, 0.44, 22.22], [-2.4, 1.88, 22.85], [-2.61, 4.76, 24.62], [-4.69, 6.29, 25.66], [-5.15, 0.06, 25.64], [-2.28, 1.89, 25.71], [-3.43, 4.73, 28.19], [-7.2, 4.41, 6.56], [-0.01, 5.91, 6.85], [-7.2, 8.33, 7.28], [-7.2, 1.74, 7.44], [-0.0, 3.17, 8.33], [0.0, 6.27, 9.78], [-7.19, 7.78, 10.62], [-7.19, 1.26, 10.92], [-0.0, 3.68, 11.21], [-7.19, 5.18, 11.99], [-7.19, 8.22, 13.52], [-7.19, 0.76, 14.31], [0.0, 3.18, 14.6], [-7.19, 5.61, 14.89], [0.0, 7.1, 15.67], [-7.19, 1.19, 17.2], [0.0, 2.68, 17.99], [-7.19, 5.11, 18.28], [-0.0, 7.54, 18.57], [0.0, 0.07, 19.35], [-0.0, 3.12, 20.88], [-7.19, 4.61, 21.67], [0.01, 7.05, 21.96], [0.01, 0.45, 22.25], [-7.19, 1.93, 22.73], [-7.11, 5.24, 24.63], [-0.25, 6.57, 25.36], [-6.76, 8.86, 26.9], [-7.55, 2.54, 25.49], [-0.27, 3.7, 26.79], [-4.66, 0.58, 47.2], [-5.35, 3.84, 46.62], [-7.0, 3.95, 47.06], [-4.81, 2.14, 46.73], [-4.42, 5.1, 46.94], [-3.46, 8.47, 46.68], [-2.01, 5.86, 46.35], [-2.12, 7.46, 46.08], [-0.99, 4.76, 45.6], [-4.72, 2.02, 44.91], [-3.48, 5.14, 45.57], [-2.28, 3.91, 44.88], [-5.15, 3.66, 44.77], [-1.81, 7.78, 44.42], [0.02, 5.48, 44.41], [-6.83, 5.86, 44.42], [-4.02, 6.27, 44.27], [-2.01, 2.51, 43.95], [-6.5, 4.25, 43.89], [-2.79, 6.99, 43.3], [-0.24, 5.32, 42.74], [-3.57, 8.17, 42.3], [-1.83, 5.92, 42.33], [-2.37, 2.6, 42.22], [-6.48, 4.32, 42.16], [-5.1, 1.79, 41.85], [-3.42, 1.41, 41.57], [-1.11, 3.11, 41.16], [-5.91, 3.11, 41.05], [-2.22, 5.88, 40.64], [-3.9, 6.27, 40.36], [-1.69, 4.32, 40.05], [-1.18, 7.08, 39.99], [-6.6, 5.93, 39.87], [-4.78, 3.69, 39.87], [-5.01, 5.33, 39.42], [-3.96, 2.5, 38.89], [-1.66, 4.21, 38.31], [-6.81, 2.49, 38.3], [-5.24, 1.72, 38.04], [-1.97, 5.82, 37.75], [-4.75, 5.49, 37.73], [-2.95, 3.25, 37.73], [-3.77, 8.06, 37.71], [-7.04, 3.96, 37.42], [-5.01, 0.25, 37.16], [-3.46, 6.45, 37.15], [-5.76, 4.74, 36.57], [-3.21, 3.09, 36.04], [-6.58, 5.93, 35.6], [-4.8, 3.69, 35.59], [-5.37, 0.36, 35.48], [-3.49, 6.56, 35.41], [-2.1, 4.03, 35.1], [-0.42, 3.65, 34.82], [-4.11, 0.87, 34.42], [-2.91, 5.35, 34.3], [-5.22, 3.64, 33.89], [-6.9, 4.03, 33.61], [-4.67, 2.09, 33.33], [-4.19, 4.87, 33.23], [-3.61, 8.15, 33.12], [-1.78, 5.93, 33.15], [-2.01, 7.57, 32.7], [-0.98, 4.73, 32.19], [-4.63, 1.97, 31.61], [-3.82, 4.73, 31.55], [-2.25, 3.98, 31.32], [-4.99, 3.57, 31.06], [-7.8, 3.21, 31.02], [-5.92, 1.06, 31.02], [-6.89, 5.82, 30.69], [-4.02, 6.07, 30.45], [-2.06, 2.53, 30.36], [-6.48, 4.14, 30.48], [-2.72, 7.03, 29.85], [-0.29, 5.22, 29.38], [-3.81, 8.11, 29.12], [-1.71, 6.13, 28.74], [-2.77, 2.87, 28.84], [-6.5, 4.29, 28.72], [-5.23, 1.64, 28.18], [-3.48, 1.55, 28.07], [-6.58, 2.78, 27.84], [1.34, 5.06, 47.2], [0.65, 8.32, 46.62], [-1.01, 8.43, 47.06], [1.19, 6.62, 46.73], [-0.83, 0.62, 46.94], [0.14, 3.99, 46.68], [-8.01, 1.38, 46.35], [-8.12, 2.98, 46.08], [-6.99, 0.28, 45.6], [1.27, 6.5, 44.91], [0.12, 0.66, 45.57], [-5.88, 8.39, 44.88], [0.85, 8.14, 44.77], [-7.8, 3.3, 44.42], [-5.98, 1.0, 44.41], [-3.23, 1.38, 44.42], [-0.43, 1.79, 44.27], [-5.61, 6.99, 43.95], [-0.51, 8.73, 43.89], [-8.79, 2.51, 43.3], [-6.23, 0.84, 42.74], [0.02, 3.69, 42.3], [-7.82, 1.44, 42.33], [-5.97, 7.08, 42.22], [-0.49, 8.8, 42.16], [0.9, 6.27, 41.85], [-7.02, 5.89, 41.57], [-4.71, 7.59, 41.16], [0.08, 7.59, 41.05], [-8.22, 1.4, 40.64], [-0.3, 1.79, 40.36], [-5.29, 8.8, 40.05], [-7.17, 2.6, 39.99], [-3.0, 1.45, 39.87], [1.21, 8.17, 39.87], [-1.41, 0.85, 39.42], [-7.56, 6.98, 38.89], [-5.26, 8.69, 38.31], [-0.81, 6.97, 38.3], [0.75, 6.2, 38.04], [-7.96, 1.34, 37.75], [-1.15, 1.01, 37.73], [-6.55, 7.73, 37.73], [-0.17, 3.58, 37.71], [-1.05, 8.44, 37.42], [0.99, 4.73, 37.16], [0.14, 1.97, 37.15], [-2.16, 0.26, 36.57], [-6.8, 7.57, 36.04], [-2.98, 1.45, 35.6], [1.2, 8.17, 35.59], [0.62, 4.84, 35.48], [0.11, 2.08, 35.41], [-5.7, 8.51, 35.1], [-4.02, 8.13, 34.82], [-7.71, 5.35, 34.42], [-8.91, 0.87, 34.3], [0.77, 8.12, 33.89], [-0.9, 8.51, 33.61], [1.34, 6.56, 33.28], [-0.55, 0.35, 33.2], [-0.02, 3.66, 33.14], [-7.76, 1.44, 33.15], [-8.02, 3.07, 32.7], [-6.95, 0.29, 32.15], [1.32, 6.45, 31.54], [-0.2, 0.24, 31.49], [-5.79, 8.5, 31.18], [1.01, 8.06, 30.98], [-1.74, 7.73, 31.03], [-0.0, 5.48, 31.04], [-3.13, 1.35, 31.04], [-0.5, 1.68, 30.54], [-5.25, 7.35, 29.94], [-0.48, 8.73, 30.45], [-8.81, 2.53, 29.77], [-6.23, 0.81, 29.35], [-0.0, 3.68, 28.81], [-7.66, 1.66, 28.78], [-6.22, 7.25, 28.57], [-0.61, 8.84, 28.67], [0.8, 6.26, 28.54], [-7.16, 5.95, 28.89], [-0.47, 7.24, 27.9]], "relaxed_positions_A": [[-2.4, 4.41, 6.56], [-4.8, 5.91, 6.85], [-2.4, 8.33, 7.28], [-2.4, 1.74, 7.44], [-4.8, 3.17, 8.33], [-4.79, 6.27, 9.78], [-2.4, 7.78, 10.62], [-2.4, 1.26, 10.92], [-4.8, 3.68, 11.21], [-2.4, 5.18, 11.99], [-2.4, 8.22, 13.52], [-2.4, 0.76, 14.31], [-4.8, 3.18, 14.6], [-2.4, 5.61, 14.89], [-4.8, 7.1, 15.67], [-2.4, 1.19, 17.2], [-4.8, 2.68, 17.99], [-2.4, 5.11, 18.28], [-4.8, 7.54, 18.57], [-4.8, 0.07, 19.35], [-4.8, 3.12, 20.88], [-2.4, 4.61, 21.67], [-4.8, 6.97, 22.09], [-4.82, 0.44, 22.2], [-2.42, 1.87, 22.84], [-2.62, 4.73, 24.62], [-4.66, 6.32, 25.69], [-5.13, 0.1, 25.58], [-2.22, 1.86, 25.72], [-3.32, 4.73, 28.11], [-7.2, 4.41, 6.56], [-0.01, 5.91, 6.85], [-7.2, 8.33, 7.28], [-7.2, 1.74, 7.44], [-0.0, 3.17, 8.33], [0.0, 6.27, 9.78], [-7.19, 7.78, 10.62], [-7.19, 1.26, 10.92], [0.0, 3.68, 11.21], [-7.19, 5.18, 11.99], [-7.19, 8.22, 13.52], [-7.19, 0.76, 14.31], [0.0, 3.18, 14.6], [-7.19, 5.61, 14.89], [0.0, 7.1, 15.67], [-7.19, 1.19, 17.2], [0.0, 2.68, 17.99], [-7.19, 5.11, 18.28], [0.0, 7.54, 18.57], [0.0, 0.07, 19.35], [0.0, 3.12, 20.88], [-7.19, 4.61, 21.67], [0.01, 7.04, 21.92], [0.01, 0.44, 22.27], [-7.19, 1.93, 22.72], [-7.09, 5.25, 24.64], [-0.26, 6.57, 25.34], [-6.71, 8.85, 26.89], [-7.53, 2.57, 25.48], [-0.24, 3.71, 26.79], [-4.66, 0.57, 47.23], [-5.35, 3.84, 46.64], [-7.01, 3.94, 47.09], [-4.81, 2.14, 46.75], [-4.43, 5.1, 46.96], [-3.46, 8.46, 46.7], [-2.02, 5.86, 46.38], [-2.13, 7.46, 46.1], [-0.99, 4.75, 45.63], [-4.73, 2.02, 44.94], [-3.48, 5.13, 45.59], [-2.28, 3.91, 44.9], [-5.15, 3.65, 44.8], [-1.81, 7.78, 44.45], [0.02, 5.48, 44.43], [-6.83, 5.86, 44.44], [-4.03, 6.27, 44.29], [-2.01, 2.5, 43.97], [-6.5, 4.25, 43.92], [-2.79, 6.98, 43.32], [-0.24, 5.31, 42.77], [-3.58, 8.17, 42.32], [-1.83, 5.91, 42.35], [-2.38, 2.6, 42.25], [-6.48, 4.32, 42.19], [-5.1, 1.79, 41.87], [-3.42, 1.4, 41.59], [-1.12, 3.11, 41.19], [-5.91, 3.11, 41.07], [-2.23, 5.88, 40.67], [-3.9, 6.27, 40.39], [-1.69, 4.32, 40.07], [-1.18, 7.08, 40.01], [-6.6, 5.92, 39.9], [-4.79, 3.69, 39.89], [-5.01, 5.33, 39.45], [-3.96, 2.5, 38.92], [-1.66, 4.21, 38.34], [-6.81, 2.48, 38.33], [-5.25, 1.72, 38.07], [-1.97, 5.82, 37.78], [-4.75, 5.49, 37.76], [-2.95, 3.25, 37.76], [-3.77, 8.06, 37.74], [-7.04, 3.96, 37.45], [-5.01, 0.24, 37.19], [-3.46, 6.45, 37.18], [-5.76, 4.74, 36.6], [-3.21, 3.08, 36.07], [-6.58, 5.92, 35.62], [-4.8, 3.68, 35.61], [-5.37, 0.36, 35.5], [-3.49, 6.56, 35.44], [-2.1, 4.03, 35.13], [-0.43, 3.64, 34.85], [-4.11, 0.87, 34.44], [-2.92, 5.35, 34.33], [-5.22, 3.64, 33.92], [-6.9, 4.03, 33.64], [-4.67, 2.09, 33.35], [-4.18, 4.86, 33.26], [-3.62, 8.16, 33.15], [-1.78, 5.93, 33.18], [-2.02, 7.57, 32.72], [-0.99, 4.73, 32.21], [-4.64, 1.97, 31.62], [-3.83, 4.74, 31.57], [-2.26, 3.99, 31.33], [-4.99, 3.58, 31.08], [-7.8, 3.21, 31.04], [-5.92, 1.05, 31.04], [-6.9, 5.82, 30.7], [-4.02, 6.08, 30.49], [-2.07, 2.54, 30.36], [-6.49, 4.14, 30.49], [-2.73, 7.03, 29.85], [-0.29, 5.21, 29.4], [-3.82, 8.11, 29.13], [-1.7, 6.13, 28.75], [-2.76, 2.87, 28.84], [-6.52, 4.29, 28.73], [-5.23, 1.65, 28.2], [-3.48, 1.55, 28.08], [-6.58, 2.78, 27.86], [1.34, 5.05, 47.23], [0.64, 8.32, 46.64], [-1.01, 8.42, 47.09], [1.18, 6.62, 46.75], [-0.83, 0.62, 46.96], [0.14, 3.98, 46.7], [-8.01, 1.38, 46.38], [-8.12, 2.98, 46.1], [-6.99, 0.27, 45.63], [1.27, 6.5, 44.94], [0.12, 0.65, 45.59], [-5.88, 8.39, 44.9], [0.85, 8.13, 44.8], [-7.8, 3.3, 44.45], [-5.98, 1.0, 44.43], [-3.23, 1.38, 44.44], [-0.43, 1.79, 44.29], [-5.61, 6.98, 43.97], [-0.51, 8.73, 43.92], [-8.79, 2.5, 43.32], [-6.23, 0.83, 42.77], [0.02, 3.69, 42.32], [-7.82, 1.43, 42.35], [-5.97, 7.08, 42.25], [-0.49, 8.8, 42.19], [0.89, 6.27, 41.87], [-7.02, 5.88, 41.59], [-4.71, 7.59, 41.19], [0.08, 7.59, 41.07], [-8.22, 1.4, 40.67], [-0.31, 1.79, 40.39], [-5.29, 8.8, 40.07], [-7.17, 2.6, 40.01], [-3.0, 1.44, 39.9], [1.21, 8.17, 39.89], [-1.41, 0.85, 39.45], [-7.56, 6.98, 38.92], [-5.26, 8.69, 38.34], [-0.81, 6.96, 38.33], [0.75, 6.2, 38.07], [-7.97, 1.34, 37.78], [-1.15, 1.01, 37.76], [-6.55, 7.73, 37.76], [-0.17, 3.58, 37.74], [-1.05, 8.44, 37.45], [0.99, 4.72, 37.19], [0.13, 1.97, 37.18], [-2.16, 0.26, 36.6], [-6.81, 7.56, 36.07], [-2.98, 1.45, 35.62], [1.19, 8.16, 35.61], [0.62, 4.84, 35.5], [0.11, 2.08, 35.44], [-5.7, 8.51, 35.13], [-4.02, 8.12, 34.85], [-7.71, 5.35, 34.44], [-8.91, 0.87, 34.33], [0.77, 8.12, 33.92], [-0.91, 8.51, 33.64], [1.34, 6.56, 33.3], [-0.55, 0.34, 33.23], [-0.02, 3.66, 33.17], [-7.77, 1.44, 33.17], [-8.02, 3.07, 32.72], [-6.96, 0.28, 32.16], [1.32, 6.45, 31.56], [-0.21, 0.24, 31.52], [-5.8, 8.51, 31.2], [1.01, 8.06, 31.0], [-1.74, 7.73, 31.05], [-0.0, 5.47, 31.06], [-3.14, 1.35, 31.05], [-0.5, 1.69, 30.57], [-5.25, 7.35, 29.95], [-0.48, 8.73, 30.46], [-8.81, 2.54, 29.78], [-6.24, 0.81, 29.36], [-0.02, 3.68, 28.82], [-7.66, 1.66, 28.79], [-6.22, 7.25, 28.58], [-0.63, 8.83, 28.67], [0.8, 6.25, 28.54], [-7.15, 5.95, 28.89], [-0.47, 7.24, 27.9]], "largest_force_eV_per_A": 0.05}, "notes_on_the_results": {"warnings": ["Alone, the slab of Si₃N₄ has states deep in its gap, as a face that isn't fully reconstructed does. Its bare levels, the dipole and the work may therefore be far from a real surface's, and so may the line-up where the crystals hardly bond.", "The joined cell has rearranged, moving an atom of Mg in SrMg₂Bi₂ by 2.2 Å, and another search could end elsewhere.", "The crystals have begun to react or mix, and the values include that. These atoms have lost at least half of their shortest bonds to their own crystal, and are bonded to the other: 1 Mg of SrMg₂Bi₂ (from Bi to N).", "The comparison with measurements had no search of the whole zone, and took every spin–orbit shift from r²SCAN, so it doesn't test how the edges of SrMg₂Bi₂ are found here."]}, "run_times": ["structure search with the learned potential PET-MAD and D3 (228 atoms): 768 s on 16 vCPUs (Intel Xeon).", "r²SCAN+rVV10 potentials and edges of a bulk crystal in our DFT code, 2 runs (5 to 28 atoms): 5 to 8 s each on 16 vCPUs (AMD EPYC).", "HSE06 band edges of a bulk crystal in our DFT code, 2 runs (5 to 28 atoms): 10 to 12 s each on 16 vCPUs (AMD EPYC).", "r²SCAN+rVV10 relaxation of a slab in our DFT code, 5 runs (60 to 228 atoms): 108 to 576 s each on 16 vCPUs (AMD EPYC, Intel Xeon).", "r²SCAN+rVV10 single point of a slab in our DFT code, 5 runs (60 to 228 atoms): 68 to 298 s each on 16 vCPUs (Intel Xeon).", "HSE06 band edges of SrMg₂Bi₂, at listed points and over the zone, in our DFT code (5 atoms): 22 s on 16 vCPUs (Intel Xeon).", "HSE06 band edges of SrMg₂Bi₂ over the zone, without and with spin–orbit coupling, each started from r²SCAN, in our DFT code (5 atoms): 219 s on 16 vCPUs (Intel Xeon).", "HSE06 band edges of Si₃N₄, at listed points and over the zone, in our DFT code (28 atoms): 23 s on 16 vCPUs (AMD EPYC)."]}